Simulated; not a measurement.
{"material": "Pnma SrRuO₃(010) on P4mm BaTiO₃(100)", "family": "metals on semiconductors and insulators", "design": {"substrate": "BaTiO3", "film": "SrRuO3", "fit": 1}, "method": "One abrupt interface between two stoichiometric slabs in vacuum, at 0 K, with the film strained to the substrate. Indices are on the axes of each space group's standard setting. Each crystal was relaxed beforehand in r²SCAN+rVV10 in VASP. The learned potential PET-MAD ranked its faces and endings, and with D3 chose the arrangement, and but for magnetic metals and some other magnets set the film's thinning and inner displacements and each slab's far face, which DFT holds as they are. r²SCAN+rVV10 in our DFT code (PAW, 480 eV, dipole correction) relaxed up to 6 Å on each side of the interface, and the same atoms of each slab alone, for up to three pairs of endings. The values are those of the pair with the highest work of separation less the cost of its two cuts, which is the potential's less what the bare slabs gain in DFT. Band edges are those of the unstrained bulk crystals in HSE06, plus any spin–orbit shift from r²SCAN in VASP, lined up by the atoms' potentials in each slab's middle, and followed to the interface along any field there.", "check_against_measurements": {"summary": "The barriers were compared with published measurements on 249 pairs, whatever face was measured and with a pair's two barriers related by its measured gap, and were 0.45 eV off for electrons and 0.53 for holes (root mean square), with the largest misses on wide gaps. Their differences between two substrates under one metal beat predicting none, though for electrons only narrowly without the gaps of over 5 eV, but those between two metals on one substrate didn't: they were 0.44 eV off against 0.38, though 70% of those measured at 0.2 eV or more had the right sign. The works were compared with those of 62 pairs, mostly from liquid drops on ceramics or glass and then raised by 28% (the median by which the solid metals' calculated surface energies exceed their liquids' measured surface tensions), and were 0.76 J/m² too high on average, most of all on nitrides, SiC and diamond, and their differences were worse than predicting none (1.04 against 0.54 J/m²). The dipole is unchecked. Where two metals' barriers were calculated to differ by 0.65 eV or more, the measured difference was typically a third of that, so a ranking of metals is the calculation's, and may not hold in real contacts. The 25 electron barriers that were calculated at 0.6 eV or less, with 1.5 eV or more for holes, were 0.5 eV too low on average. About a fifth of the library was added after this comparison: most of its magnets, ordered alloys and semimetals, every crystal of over 24 atoms, and those with Pr, Nd or a noble gas. Eleven electron barriers with those metals, seven of them Cr's, were then 0.77 eV off, or 0.43 without Cr on BN, which was 2.2 eV too low. Three more were stopped unfinished.", "properties": {"electron barrier": {"bar": "missed, with an error in a change of substrate of 0.63 eV, against a bar of 0.40 and 1.31 for predicting no change", "least_change_taken_as_resolved": "0.65 eV"}, "hole barrier": {"bar": "missed, with an error in a change of substrate of 0.80 eV, against a bar of 0.40 and 1.71 for predicting no change", "least_change_taken_as_resolved": "0.8 eV"}}, "failed": {"a barrier's change between two metals on one substrate": "an error of 0.44 eV, against a bar of 0.40 and 0.38 for predicting no change", "work of separation": "an error in a change of 1.04 J/m², against a bar of 0.45 and 0.54 for predicting no change"}}, "known_limit": "Against measurements of liquid metals on crystals with a gap, this method's works of separation did worse than predicting no change. They are those of ideal, clean faces, and can be many times the measured ones, above all on diamond, SiC and nitrides.", "warnings": ["Nothing tests how far the two crystals would react in time, or whether this interface could be grown. Other faces, endings or oxygen contents can give very different values."], "substrate": {"formula": "BaTiO3", "space_group": "P4mm", "lattice_lengths_A": [3.976, 3.976, 4.038], "face": "(100)", "cells_in_the_ending": 1, "outer_planes_before_relaxing": "TiO₂, BaO at 2.0 Å", "on_the_relaxed_bare_face": "each element's outermost atom lies at a depth of 0.0 Å for O, 0.1 Å for Ti and 1.9 Å for Ba", "hse06_gap_eV": 3.28, "r2scan_rvv10_gap_without_spin_orbit_coupling_eV": 2.21, "spin_orbit_coupling_included": true, "bare_ionisation_energy_eV": 7.45, "bare_electron_affinity_eV": 4.17}, "film": {"formula": "SrRuO3", "space_group": "Pnma", "lattice_lengths_A": [5.531, 7.848, 5.568], "face": "(010)", "cells_in_the_ending": 1, "outer_planes_before_relaxing": "Sr₂O₂, Ru₂O₂ at 1.8 Å, O₂ at 2.2 Å", "on_the_relaxed_bare_face": "each element's outermost atom lies at a depth of 0.0 Å for O, 0.2 Å for Sr and 1.9 Å for Ru", "note": "The lattice lengths are the unstrained crystal's, and the bare levels the strained film's.", "bare_work_function_eV": 2.3}, "fit": "1 cell of SrRuO₃(010) on 2 of BaTiO₃(100), with [001] along [011], in 32.1 Å² and 80 atoms; the film is strained by +3.0% and +1.2% in the plane and −2.3% along its normal", "values": {"electron_barrier_eV": 1.02, "hole_barrier_eV": 2.26, "work_of_separation_J_per_m2": 2.92, "shortest_distance_across_A": 1.91, "interface_dipole_eV": -2.89}, "standard_errors": {"electron_barrier_eV": 0.01, "hole_barrier_eV": 0.01, "interface_dipole_eV": 3.11, "shortest_distance_across_A": 0.05}, "definitions": {"electron_barrier_eV": "The substrate's conduction edge less the Fermi level.", "hole_barrier_eV": "The Fermi level less the substrate's valence edge.", "work_of_separation_J_per_m2": "The energy to part the interface into two relaxed slabs, with the film still strained.", "shortest_distance_across_A": "The shortest distance between an atom of the substrate and one of the film.", "interface_dipole_eV": "How far joining raises the film's levels against the substrate's, from where a common vacuum level puts them.", "standard_errors": "Rough allowances for tied endings, a field in a slab, charge in r²SCAN's bands or a semimetal's gap on the k-mesh. They aren't statistical, and leave out the method's own error."}, "search": ["the learned potential PET-MAD, with D3's dispersion, relaxed 64 placings of 4 pairs of endings, and has a work of separation of 3.08 J/m² for this one", "BaTiO₃ ends, before relaxing and in one cell of its face, in TiO₂, BaO at 2.0 Å", "SrRuO₃ ends, before relaxing and in one cell of its face, in Sr₂O₂, Ru₂O₂ at 1.8 Å, O₂ at 2.2 Å", "in the search, ferromagnetic SrRuO₃ kept its bulk's structure throughout"], "other_endings": ["in the same DFT with BaTiO₃ ending in BaO, TiO₂ at 2.0 Å and SrRuO₃ ending in Ru₂O₂, O₂ at 0.5 Å, Sr₂O₂ at 2.2 Å, which ranks 0.06 J/m² behind: electron barrier 1.04 eV, hole barrier 2.24 eV, dipole +3.34 eV and work of separation 2.91 J/m², with a bare ionisation energy of 3.83 eV for BaTiO₃, a bare work function of 4.92 eV for SrRuO₃ and Ru–O nearest across (its joined cell's furthest atom, of O, moved 0.17 Å)", "in the same DFT with SrRuO₃ ending in Ru₂O₂, O₂ at 0.5 Å, Sr₂O₂ at 2.2 Å, which ranks 0.34 J/m² behind: electron barrier 1.02 eV, hole barrier 2.26 eV, dipole −0.27 eV and work of separation 2.65 J/m², with a bare work function of 4.92 eV for SrRuO₃ and O–Ti nearest across (its joined cell's furthest atom, of O, moved 0.34 Å)", "another pair of endings ties with the first, in this ranking or in the potential's alone, so its values could have come first"], "bonding": "shortest distance across 1.91 Å (O–Ti, the film's atom first); contacts within 1.17 times their covalent radii and 0.7 Å of both atoms' shortest: O–Ti 6.2 per nm² at 1.91–1.92 Å, Sr–O 24.9 per nm² at 2.65–2.86 Å", "structure": {"cell_A": [[3.976, 4.038, 0.0], [-3.976, 4.038, 0.0], [0.0, 0.0, 43.2]], "symbols": "Ba O Ti O O Ba O Ti O O Ba O Ti O O Ba O Ti O O Ba O Ti O O Ba O Ti O O Ba O Ti O O Ba O Ti O O Ba O Ti O O Ba O Ti O O O O Ru Ru O O Sr Sr O O O O Ru Ru O O Sr Sr O O O O Ru Ru O O Sr Sr O O", "substrate_atoms": 50, "positions_from_the_learned_potential_A": [[0.01, 0.02, 6.87], [-2.0, 6.01, 6.83], [2.0, 2.07, 8.72], [1.99, 3.97, 8.73], [-0.01, 1.98, 8.74], [0.0, 0.01, 10.78], [-1.99, 6.01, 10.77], [1.99, 2.09, 12.74], [1.99, 3.95, 12.74], [-0.0, 1.97, 12.74], [-0.0, 0.01, 14.73], [-1.99, 6.01, 14.73], [1.99, 2.09, 16.71], [1.99, 3.95, 16.71], [-0.0, 1.97, 16.71], [-0.0, 0.01, 18.7], [-1.99, 6.01, 18.7], [1.92, 2.09, 20.7], [2.0, 3.95, 20.7], [0.04, 1.97, 20.67], [-0.01, 0.02, 22.68], [-2.01, 5.98, 22.67], [1.94, 2.12, 24.67], [2.0, 3.97, 24.58], [0.06, 1.97, 24.79], [0.01, 4.06, 6.87], [1.98, 6.01, 6.83], [-1.97, 2.07, 8.72], [-1.99, 3.97, 8.73], [-0.01, 6.02, 8.74], [0.0, 4.05, 10.78], [1.99, 6.01, 10.77], [-1.99, 2.09, 12.74], [-1.99, 3.95, 12.74], [-0.0, 6.01, 12.74], [-0.0, 4.05, 14.73], [1.99, 6.01, 14.73], [-1.99, 2.09, 16.71], [-1.99, 3.95, 16.71], [-0.0, 6.01, 16.71], [-0.0, 4.05, 18.7], [1.99, 6.01, 18.7], [-2.05, 2.1, 20.7], [-1.97, 3.95, 20.68], [0.04, 6.01, 20.71], [-0.03, 4.05, 22.68], [-1.93, 2.01, 22.67], [1.89, 6.1, 24.67], [-1.98, 3.93, 24.79], [0.03, 6.01, 24.58], [0.04, 5.76, 36.37], [2.26, 3.98, 36.37], [-1.95, 6.0, 36.15], [2.03, 6.0, 36.15], [0.04, 2.2, 35.93], [-2.18, 3.98, 35.93], [-0.06, 4.06, 34.24], [-0.04, 0.05, 34.24], [-1.72, 6.21, 34.24], [1.82, 5.76, 34.24], [-2.18, 3.98, 32.54], [0.04, 2.2, 32.54], [2.03, 6.0, 32.32], [-1.95, 6.0, 32.32], [2.26, 3.98, 32.1], [0.04, 5.76, 32.1], [0.14, 3.9, 30.4], [0.11, 7.91, 30.4], [-2.19, 5.79, 30.4], [-1.75, 2.2, 30.4], [0.04, 5.76, 28.71], [2.26, 3.98, 28.71], [-1.95, 6.0, 28.49], [2.03, 6.0, 28.49], [0.04, 2.2, 28.27], [-2.18, 3.98, 28.27], [-0.06, 4.06, 26.57], [-0.04, 0.05, 26.57], [-1.72, 6.21, 26.57], [1.82, 5.76, 26.57]], "relaxed_positions_A": [[0.01, 0.02, 6.87], [-2.0, 6.01, 6.83], [2.0, 2.07, 8.72], [1.99, 3.97, 8.73], [-0.01, 1.98, 8.74], [0.0, 0.01, 10.78], [-1.99, 6.01, 10.77], [1.99, 2.09, 12.74], [1.99, 3.95, 12.74], [0.0, 1.97, 12.74], [0.0, 0.01, 14.73], [-1.99, 6.01, 14.73], [1.99, 2.09, 16.71], [1.99, 3.95, 16.71], [0.0, 1.97, 16.71], [0.0, 0.01, 18.7], [-1.99, 6.01, 18.7], [1.93, 2.09, 20.69], [2.0, 3.95, 20.7], [0.03, 1.97, 20.68], [-0.01, 0.02, 22.67], [-2.0, 5.99, 22.67], [1.95, 2.1, 24.66], [2.0, 3.96, 24.63], [0.04, 1.97, 24.75], [0.01, 4.06, 6.87], [1.98, 6.01, 6.83], [-1.97, 2.07, 8.72], [-1.99, 3.97, 8.73], [-0.01, 6.02, 8.74], [0.0, 4.05, 10.78], [1.99, 6.01, 10.77], [-1.99, 2.09, 12.74], [-1.99, 3.95, 12.74], [0.0, 6.01, 12.74], [0.0, 4.05, 14.73], [1.99, 6.01, 14.73], [-1.99, 2.09, 16.71], [-1.99, 3.95, 16.71], [0.0, 6.01, 16.71], [0.0, 4.05, 18.7], [1.99, 6.01, 18.7], [-2.04, 2.1, 20.69], [-1.98, 3.95, 20.68], [0.04, 6.01, 20.7], [-0.02, 4.05, 22.67], [-1.94, 2.0, 22.67], [1.92, 6.11, 24.66], [-1.97, 3.94, 24.75], [0.03, 6.01, 24.61], [0.02, 5.77, 36.42], [2.24, 3.99, 36.42], [-1.96, 6.0, 36.2], [2.01, 6.0, 36.2], [0.02, 2.2, 35.98], [-2.2, 3.99, 35.98], [-0.08, 4.06, 34.29], [-0.05, 0.05, 34.29], [-1.73, 6.21, 34.29], [1.81, 5.77, 34.29], [-2.2, 3.99, 32.59], [0.02, 2.2, 32.59], [2.01, 6.0, 32.37], [-1.96, 6.0, 32.37], [2.24, 3.99, 32.15], [0.02, 5.77, 32.15], [0.13, 3.91, 30.42], [0.11, 7.92, 30.42], [-2.19, 5.83, 30.46], [-1.77, 2.18, 30.46], [0.03, 5.79, 28.7], [2.22, 3.98, 28.67], [-1.96, 5.99, 28.51], [2.03, 6.0, 28.51], [0.04, 2.17, 28.31], [-2.15, 3.98, 28.33], [-0.04, 4.06, 26.55], [-0.04, 0.03, 26.55], [-1.81, 6.09, 26.56], [1.9, 5.86, 26.56]], "largest_force_eV_per_A": 0.018}, "run_times": ["structure search with the learned potential PET-MAD and D3 (80 atoms): 220 s on 16 vCPUs (AMD EPYC).", "r²SCAN+rVV10 potentials and edges of a bulk crystal in our DFT code (5 atoms): 7 s on 16 vCPUs (Intel Xeon).", "HSE06 band edges of a bulk crystal in our DFT code (5 atoms): 14 s on 16 vCPUs (Intel Xeon).", "r²SCAN+rVV10 relaxation of a slab in our DFT code, 7 runs (30 to 80 atoms): 61 to 1,137 s each on 16 vCPUs (AMD EPYC, Intel Xeon).", "r²SCAN+rVV10 single point of a slab in our DFT code, 7 runs (30 to 80 atoms): 45 to 318 s each on 16 vCPUs (AMD EPYC, Intel Xeon)."]}